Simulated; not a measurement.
{"formula": "CaRh2Ga3", "space_group": "P6/mmm", "property": "Bader charges", "method": {"name": "r²SCAN, with Bader's analysis of the density", "program": "our DFT code", "known_error": "In our tests on over 100 crystals, our DFT code's and VASP's mean charges of an element differed by 0.01 e in the median, and by about 0.3 e at most, in perchlorates, where our DFT code's match a calculation with all the electrons."}, "notes": ["Sites are numbered by element in the order of the structure's list, and are given only where an element's atoms differ by 0.05 e or more.", "A Bader charge is not an oxidation state: in a salt it's usually smaller, and in an alloy it also counts how the atoms share the space.", "Our own script averages the atoms' charges, and gives any maximum of the density on a bond between two like atoms of a non-metal or metalloid to those atoms.", "Electrons between the atoms, as in an electride, count as an atom's unless the density has a maximum there."], "structure": {"cell": {"a": 9.312, "c": 4.117}, "sites": [["Ca", "1a", 0, 0, 0], ["Ca", "2d", "1/3", "2/3", 0.5], ["Rh", "6l", 0.1846, 0.3692, 0], ["Ga", "3f", 0.5, 0, 0], ["Ga", "6k", 0.2901, 0, 0.5]], "relaxed_in": "r²SCAN", "starting_structure": "a guess, made by putting other elements into another crystal's structure, and relaxing or resizing it with learned potentials"}, "values": {"mean_charges_e": {"Ca": 1.41, "Rh": -0.94, "Ga": 0.15}, "charges_of_unlike_sites_e": {"Ga1": 0.09, "Ga2": 0.19}, "mean_basin_volumes_Å3": {"Ca": 13.3, "Rh": 20.5, "Ga": 16.2}}, "ground_state": {"method": "r²SCAN", "program": "our DFT code", "energy_above_hull_meV_per_atom": 6, "magnetic_order": "none"}, "notes_on_the_results": {"notes": ["The remaining notes are on the crystal's structure and ground state.", "The crystal lies 6 meV per atom above another structure of this formula, one built by analogy with a form of CaCo₂Ga₃, in space group Cmcm."]}, "run_times": {"this_property": ["Our DFT code, r²SCAN single point with Bader charges (18 atoms, 324 k-points): 69 s on 4 vCPUs (Intel Xeon)."]}}